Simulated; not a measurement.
{"property": "how strain changes a point defect's energies", "host": "α-Al2O3", "formula": "Al2O3", "defect": "a vacancy of Al paired with a vacancy of O", "symbol": "v_Al–v_O", "method": "Plane-wave PAW DFT, in a supercell of 190 sites with one k-point away from Γ, Gaussian smearing of 0.01 eV and no symmetry, at 0 K and without vibrations, dispersion or spin–orbit coupling. Each charge starts from its own lowest site, structure and spin, which a search of many sites, rebonded shapes and random moves had found in r²SCAN and HSE06, without strain and with an older build. HSE06 relaxed the atoms to 0.005 eV/Å without strain, and to 0.01 at each strain of the series. DD-r²SCAN, r²SCAN and HSEsol each moved the atoms again, without strain. Each method has its own lattice and elastic constants, and its cutoff's middle is 510 eV in HSE06, 570 eV in DD-r²SCAN, 570 eV in r²SCAN and 570 eV in HSEsol. DD-r²SCAN is a dielectric-dependent global hybrid on r²SCAN, whose 32.2% of exact exchange is the inverse of r²SCAN's optical permittivity. G₀W₀ gives only the slope of the host's gap, on r²SCAN's orbitals and lattice and among 4×4×4 k-points. Each relaxed cell was searched for lower electronic states, with an open shell's net spin held. A strained one starts from the unstrained structure and magnetic order, so another form may come lower under strain. Dipoles come from the stress less the perfect supercell's, averaged over the defect's own symmetry. Charged formation energies have Kumagai and Oba's correction, with r²SCAN's static permittivity and its slope in the strain. Their dipoles take the band edge's own slope, in place of the program's estimated offset.", "known_error": "Against measurements, and as a share of their mean size, HSE06 missed the volumes of 12 dopants in Si, Ge, GaAs and diamond by 20% on average, the pressure shifts of 16 levels in Si, Ge, GaAs and InP by 19%, and the traceless dipoles of 6 defects in Si and diamond by 26%, with every clear sign right. Most of those levels' shifts are largely the band's own. No other host was checked, and so no oxide or nitride.", "definitions": "Strain and stress are positive in tension. The conventional cell's a lies along x and its b in the plane of x and y, and tensors are listed as xx, yy, zz, yz, xz and xy. The elastic dipole is minus the formation energy's slope in the strain, with the atoms' chemical potentials fixed. The relaxation volume is that energy's slope in the pressure, where 1 Å³ is 6.24 meV/GPa. It's the crystal's change of volume at a fixed number of sites. An atom's listed neighbours are only its nearest, and may leave out bonds that are over about a tenth longer. So these volumes and the series leave out the new site that a vacancy's atom may take elsewhere, which its formation volume and enthalpy would include. A charged defect's values depend on where its electrons go, and have the Fermi level tied to the valence band's top unless they name the conduction band. Where a strain splits either edge, dipoles and slopes take its mean, while the series takes the highest valence state and the lowest conduction one. Under biaxial strain the crystal is a film on the named plane with a free face, and under uniaxial stress a bar along the named direction with free sides, both by linear elasticity. Slopes are for the printed orientation under each equivalent plane or direction. The series takes at each sign the one that lowers the energy most, as if the defect could turn. Each charge is oriented and turned by itself, so the difference of two charges' printed slopes needn't be a level's. The values hold only for the printed form and its copies under the host's symmetry. Any form on an unlike site or along an unlike bond wasn't strained, though it can lie close in energy and have slopes of the other sign.", "notes": ["By the search it can also take the charge -3, -2, +2 and +3, at which it wasn't strained.", "All the methods share a supercell and k-point that needn't have the host's symmetry. Where an unpaired electron has nearly equal orbitals to choose from, that can pick one or turn the dipole.", "r²SCAN has no value for the charge 0, since its spin was shared out differently."], "host_crystal": {"space_group": "R-3c", "a_b_c_Å": {"HSE06": [4.753, 4.753, 12.98], "DD-r²SCAN": [4.719, 4.719, 12.89], "r²SCAN": [4.759, 4.759, 12.996], "HSEsol": [4.73, 4.73, 12.906]}, "volume_per_atom_Å3": {"HSE06": 8.46, "DD-r²SCAN": 8.29, "r²SCAN": 8.5, "HSEsol": 8.34}, "bulk_modulus_GPa": {"HSE06": 258, "DD-r²SCAN": 277, "r²SCAN": 255, "HSEsol": 266}, "elastic_constants_in_HSE06_GPa": {"C11": 500, "C12": 166, "C13": 121, "C14": 21, "C24": -21, "C33": 503, "C44": 150, "C56": 21, "C66": 167}, "band_gap_eV": {"HSE06": 8.17, "DD-r²SCAN": 10.51, "r²SCAN": 7.15, "HSEsol": 8.29}, "gap_under_pressure_meV_per_GPa": {"HSE06": 51.3, "DD-r²SCAN": 50.2, "r²SCAN": 49.6, "HSEsol": 49.6, "G₀W₀": 56.8}, "dipole_to_add_per_unit_charge_for_the_conduction_band_in_HSE06_eV": [17.6, 17.6, 5.3, 0.0, 0.0, 0.0]}, "states": [{"charge": 1, "net_spin_μB": 2, "structure_in_HSE06": {"point_group_within_0.04_Å": "1", "in_words": "A site of Al, which in the perfect crystal has 6 neighbours at a mean 1.91 Å, is empty, with 5 O at 2.06 to 2.08 Å from its middle. A site of O, which in the perfect crystal has 4 neighbours at a mean 1.91 Å, is empty, with 3 Al at 2.12 to 2.14 Å from its middle. The largest moments, in μB, are 0.72 on O and 0.72 on O.", "nearest_atoms_Å": ["O -2.33 -0.57 -0.43", "O 0.36 -2.38 -0.43", "O -1.20 0.66 1.80", "O 1.09 -0.68 1.81", "O -1.24 -2.01 1.83", "Al -0.60 2.24 -1.39", "Al 2.05 0.69 -1.83", "Al 2.00 0.62 1.07"]}, "elastic_dipole_eV": {"HSE06": [7.0, 1.8, 13.3, -0.1, 1.6, -0.9], "DD-r²SCAN": [7.2, 2.5, 13.2, 0.2, 1.4, -1.0], "r²SCAN": [5.4, 0.5, 10.9, -0.1, 1.7, -1.0], "HSEsol": [6.9, 1.4, 13.1, 0.0, 1.6, -0.8]}, "relaxation_volume_Å3": {"HSE06": 4.7, "DD-r²SCAN": 4.5, "r²SCAN": 3.6, "HSEsol": 4.4}, "relaxation_volume_with_the_Fermi_level_at_the_conduction_band_Å3": {"HSE06": 12.9, "DD-r²SCAN": 12.6, "r²SCAN": 11.6, "HSEsol": 12.4}, "slopes_of_the_formation_energy": {"meV_per_%_of_biaxial_strain": {"(0 0 1)": {"HSE06": -24, "DD-r²SCAN": -32, "r²SCAN": -7, "HSEsol": -18}}, "meV_per_%_of_strain_under_uniaxial_stress": {"[1 0 0]": {"HSE06": -43, "DD-r²SCAN": -42, "r²SCAN": -35, "HSEsol": -42}, "[0 1 0]": {"HSE06": -4, "DD-r²SCAN": -10, "r²SCAN": -1, "HSEsol": 0}, "[1 1 0]": {"HSE06": 21, "DD-r²SCAN": 17, "r²SCAN": 28, "HSEsol": 23}}}}, {"charge": 0, "net_spin_μB": 1, "structure_in_HSE06": {"point_group_within_0.04_Å": "1", "in_words": "A site of Al, which in the perfect crystal has 6 neighbours at a mean 1.91 Å, is empty, with 5 O at 1.97 to 2.11 Å from its middle. A site of O, which in the perfect crystal has 4 neighbours at a mean 1.91 Å, is empty, with 3 Al at 2.12 to 2.14 Å from its middle. The largest moments, in μB, are 0.73 on O.", "nearest_atoms_Å": ["O 2.21 0.54 0.48", "O -0.35 2.37 0.43", "O 1.19 -0.65 -1.83", "O -1.09 0.68 -1.82", "O 1.23 2.02 -1.86", "Al 0.61 -2.23 1.40", "Al -2.04 -0.69 1.83", "Al -1.99 -0.62 -1.07"]}, "elastic_dipole_eV": {"HSE06": [9.5, 2.1, 7.8, -0.4, 2.1, -1.5], "DD-r²SCAN": [9.5, 2.5, 7.7, -0.5, 1.9, -1.3], "HSEsol": [9.1, 1.8, 7.4, -0.3, 2.1, -1.4]}, "relaxation_volume_Å3": {"HSE06": 4.1, "DD-r²SCAN": 3.8, "HSEsol": 3.7}, "slopes_of_the_formation_energy": {"meV_per_%_of_biaxial_strain": {"(0 0 1)": {"HSE06": -78, "DD-r²SCAN": -83, "HSEsol": -72}}, "meV_per_%_of_strain_under_uniaxial_stress": {"[1 0 0]": {"HSE06": -76, "DD-r²SCAN": -76, "HSEsol": -74}, "[0 1 0]": {"HSE06": -24, "DD-r²SCAN": -23, "HSEsol": -20}, "[1 1 0]": {"HSE06": 17, "DD-r²SCAN": 12, "HSEsol": 18}}}}, {"charge": -1, "net_spin_μB": 0, "structure_in_HSE06": {"point_group_within_0.1_Å": "1", "in_words": "A site of Al, which in the perfect crystal has 6 neighbours at a mean 1.91 Å, is empty, with 5 O at 1.99 to 2.12 Å from its middle. A site of O, which in the perfect crystal has 4 neighbours at a mean 1.91 Å, is empty, with 3 Al at 2.12 to 2.14 Å from its middle.", "nearest_atoms_Å": ["O -0.30 2.30 0.47", "O 2.24 0.53 0.48", "O 1.19 -0.66 -1.83", "O -1.10 0.67 -1.85", "O 1.23 2.01 -1.88", "Al 0.61 -2.23 1.40", "Al -2.05 -0.67 1.84", "Al -1.99 -0.61 -1.07"]}, "elastic_dipole_eV": {"HSE06": [12.3, 6.8, 2.9, 0.0, 2.2, -2.9], "DD-r²SCAN": [12.6, 6.8, 2.9, 0.0, 2.2, -3.0], "r²SCAN": [11.8, 6.3, 2.3, 0.1, 2.1, -2.8], "HSEsol": [12.0, 6.4, 2.3, 0.1, 2.1, -2.8]}, "relaxation_volume_Å3": {"HSE06": 4.5, "DD-r²SCAN": 4.2, "r²SCAN": 4.2, "HSEsol": 4.1}, "relaxation_volume_with_the_Fermi_level_at_the_conduction_band_Å3": {"HSE06": -3.7, "DD-r²SCAN": -3.8, "r²SCAN": -3.8, "HSEsol": -3.9}, "slopes_of_the_formation_energy": {"meV_per_%_of_biaxial_strain": {"(0 0 1)": {"HSE06": -177, "DD-r²SCAN": -181, "r²SCAN": -170, "HSEsol": -173}}, "meV_per_%_of_strain_under_uniaxial_stress": {"[1 0 0]": {"HSE06": -98, "DD-r²SCAN": -101, "r²SCAN": -95, "HSEsol": -97}, "[0 1 0]": {"HSE06": -80, "DD-r²SCAN": -82, "r²SCAN": -77, "HSEsol": -77}, "[1 1 0]": {"HSE06": -8, "DD-r²SCAN": -8, "r²SCAN": -7, "HSEsol": -9}}}}], "levels": [{"transition": "(+1/0)", "above_the_valence_band_eV": {"HSE06": 1.23, "DD-r²SCAN": 2.3, "HSEsol": 1.19}, "growth_of_its_distance_from_the_valence_band_meV_per_GPa": {"HSE06": -4, "DD-r²SCAN": -4, "HSEsol": -4}, "growth_of_its_distance_from_the_conduction_band_meV_per_GPa": {"HSE06": 55, "DD-r²SCAN": 55, "HSEsol": 54}}, {"transition": "(0/-1)", "above_the_valence_band_eV": {"HSE06": 1.64, "DD-r²SCAN": 2.74, "HSEsol": 1.61}, "growth_of_its_distance_from_the_valence_band_meV_per_GPa": {"HSE06": 3, "DD-r²SCAN": 2, "HSEsol": 2}, "growth_of_its_distance_from_the_conduction_band_meV_per_GPa": {"HSE06": 49, "DD-r²SCAN": 48, "HSEsol": 47}}], "agreement_of_the_methods": "Each of the defect's volumes and slopes has 3 to 4 methods. Of the 20 that aren't close to zero, they differ on the sign of 1 (the uniaxial slope for the charge +1 on [0 1 0]), and their range is a median 10% of the largest size. They agree on the order of the charges' volumes. With r²SCAN in a supercell of 380 sites with its own shape and k-point, the relaxation volume of the charge +1 is 3.5 Å³ against 3.6, which differs by 1% of the host's volume per atom. Its dipole's components change by up to 0.2 eV and its principal values by 0.1, of at most 11.4. With r²SCAN in a supercell of 380 sites with its own shape and k-point, the relaxation volume of the charge -1 is 4.3 Å³ against 4.2, which differs by 1% of the host's volume per atom. Its dipole's components change by up to 0.3 eV and its principal values by 0.3, of at most 13.3.", "series_in_HSE06": {"hydrostatic_pressure": {"volume_change_%": [-1.5, 0.0, 1.5], "pressure_GPa": [3.99, 0.0, -3.74], "band_gap_eV": [8.369, 8.17, 7.973], "charge_+1": {"change_in_formation_energy_meV": [106, 0, -122], "the_same_at_the_conduction_band_meV": [305, 0, -319], "mean_distance_from_an_empty_site_of_Al_to_its_neighbours_Å": [2.048, 2.07, 2.091], "mean_distance_from_an_empty_site_of_O_to_its_neighbours_Å": [2.112, 2.129, 2.145]}, "charge_0": {"change_in_formation_energy_meV": [89, 0, -106], "mean_distance_from_an_empty_site_of_Al_to_its_neighbours_Å": [2.04, 2.06, 2.081], "mean_distance_from_an_empty_site_of_O_to_its_neighbours_Å": [2.113, 2.129, 2.145]}, "charge_-1": {"change_in_formation_energy_meV": [99, 0, -116], "mean_distance_from_an_empty_site_of_Al_to_its_neighbours_Å": [2.041, 2.06, 2.08], "mean_distance_from_an_empty_site_of_O_to_its_neighbours_Å": [2.111, 2.128, 2.144]}, "(+1/0)_above_the_valence_band_eV": [1.214, 1.23, 1.246], "(0/-1)_above_the_valence_band_eV": [1.652, 1.643, 1.633]}, "biaxial_strain_on_(0 0 1)": {"strain_%": [-2.0, -1.0, 0.0, 1.0, 2.0], "stress_GPa": [-13.01, -6.29, 0.0, 5.88, 11.37], "volume_change_per_unit_strain": 1.52, "band_gap_eV": [8.594, 8.408, 8.17, 7.843, 7.519], "rise_of_the_valence_top_beyond_its_mean_slope_meV": [222, 88, 0, -2, -6], "charge_+1": {"change_in_formation_energy_meV": [178, 88, 0, -46, -135], "the_same_at_the_conduction_band_meV": [602, 326, 0, -373, -786], "mean_distance_from_an_empty_site_of_Al_to_its_neighbours_Å": [2.035, 2.052, 2.07, 2.087, 2.105], "mean_distance_from_an_empty_site_of_O_to_its_neighbours_Å": [2.093, 2.111, 2.129, 2.146, 2.164]}, "charge_0": {"change_in_formation_energy_meV": [57, 54, 0, -101, -244], "mean_distance_from_an_empty_site_of_Al_to_its_neighbours_Å": [2.021, 2.041, 2.06, 2.079, 2.098], "mean_distance_from_an_empty_site_of_O_to_its_neighbours_Å": [2.093, 2.111, 2.129, 2.147, 2.165]}, "charge_-1": {"change_in_formation_energy_meV": [38, 67, 0, -196, -429], "mean_distance_from_an_empty_site_of_Al_to_its_neighbours_Å": [2.023, 2.042, 2.06, 2.079, 2.099], "mean_distance_from_an_empty_site_of_O_to_its_neighbours_Å": [2.092, 2.11, 2.128, 2.146, 2.163]}, "(+1/0)_above_the_valence_band_eV": [1.11, 1.196, 1.23, 1.175, 1.121], "(0/-1)_above_the_valence_band_eV": [1.624, 1.655, 1.643, 1.547, 1.457]}, "uniaxial_stress_along_[1 0 0]_unless_another_is_named": {"strain_%": [-1.0, 0.0, 1.0], "stress_GPa": [-4.3, 0.0, 4.23], "volume_change_per_unit_strain": 0.53, "band_gap_eV": [8.242, 8.17, 8.053], "rise_of_the_valence_top_beyond_its_mean_slope_meV": [40, 0, 0], "charge_+1": {"direction": ["[1 1 0]", null, "[1 0 0]"], "change_in_formation_energy_meV": [12, 0, -51], "the_same_at_the_conduction_band_meV": [84, 0, -168], "mean_distance_from_an_empty_site_of_Al_to_its_neighbours_Å": [2.067, 2.07, 2.078], "mean_distance_from_an_empty_site_of_O_to_its_neighbours_Å": [2.128, 2.129, 2.14]}, "charge_0": {"direction": ["[1 1 0]", null, "[1 0 0]"], "change_in_formation_energy_meV": [-24, 0, -87], "mean_distance_from_an_empty_site_of_Al_to_its_neighbours_Å": [2.058, 2.06, 2.069], "mean_distance_from_an_empty_site_of_O_to_its_neighbours_Å": [2.128, 2.129, 2.14]}, "charge_-1": {"direction": ["[1 1 0]", null, "[1 0 0]"], "change_in_formation_energy_meV": [-38, 0, -109], "mean_distance_from_an_empty_site_of_Al_to_its_neighbours_Å": [2.056, 2.06, 2.068], "mean_distance_from_an_empty_site_of_O_to_its_neighbours_Å": [2.127, 2.128, 2.139]}, "(+1/0)_above_the_valence_band_eV": [1.194, 1.23, 1.195], "(0/-1)_above_the_valence_band_eV": [1.629, 1.643, 1.621]}}, "run_times": ["HSE06 relaxation and search for lower states of the perfect supercell, in the DFT code (190 atoms): 35 s on one H200.", "HSE06 relaxation and search for lower states, in the DFT code, 2 runs (188 atoms): 27 to 38 s each on one H200.", "HSE06 relaxations and searches for lower states under strain of the perfect supercell, in the DFT code (190 atoms): 43 s on one H100.", "HSE06 relaxations and searches for lower states under strain of the perfect supercell, in the DFT code, 3 runs (190 atoms): 38 to 74 s each on one H200.", "HSE06 relaxations and searches for lower states under strain, in the DFT code, 3 runs (188 atoms): 150 to 178 s each on one H200.", "HSE06 relaxation and search for lower states, in the DFT code (188 atoms): 33 s on one H100.", "DD-r²SCAN relaxation and search for lower states of the perfect supercell, in the DFT code (190 atoms): 36 s on one H200.", "DD-r²SCAN relaxation and search for lower states, in the DFT code, 3 runs (188 atoms): 33 to 50 s each on one H200.", "r²SCAN relaxation and search for lower states of the perfect supercell, in the DFT code (190 atoms): 118 s on 8 vCPUs (AMD EPYC).", "r²SCAN relaxation and search for lower states, in the DFT code, 3 runs (188 atoms): 107 to 399 s each on 8 vCPUs (AMD EPYC).", "HSEsol relaxation and search for lower states of the perfect supercell, in the DFT code (190 atoms): 35 s on one H200.", "HSEsol relaxation and search for lower states, in the DFT code, 3 runs (188 atoms): 33 to 66 s each on one H200.", "r²SCAN relaxation and search for lower states of the perfect supercell, in the DFT code (380 atoms): 206 s on 16 vCPUs (AMD EPYC).", "r²SCAN relaxation and search for lower states, in the DFT code, 3 runs (378 atoms): 205 to 678 s each on 16 vCPUs (AMD EPYC)."]}